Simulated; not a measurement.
{"property": "formation energy and charge levels of a defect in a 2D semiconductor or insulator", "host": "monolayer SnS₂ (1T)", "formula": "SnS2", "defect": "an interstitial of S inside the layer", "symbol": "S_i", "series": ["Interstitials in monolayer SnS₂, with what is put in changing", "Monolayers with S as an interstitial, with the host changing"], "method": "Plane-wave PAW DFT, on a free-standing monolayer that repeats only in its plane, with no symmetry and no vibrations. r²SCAN+rVV10 made 10 rough relaxations in a cell of 36 sites at one k-point, from different sites, and from the lowest neutral shapes among 120 relaxations in the learned potential PET-MAD and in another.", "no_result": "No interstitial was found, since from every start the neutral atom came out of the layer or displaced another. In the lowest of their ends: One S lies 1.89 Å beyond the sheet's outer plane of atoms, in line with a site of S along the normal, with 1 S at 1.94 Å.", "run_times": ["r²SCAN+rVV10 single point (36 atoms): 12 s on 4 vCPUs (AMD EPYC).", "r²SCAN+rVV10 rough relaxations of the search, up to eight in turn, in the DFT code, 2 runs (37 atoms): 157 to 279 s each on 4 vCPUs (AMD EPYC).", "relaxations with a learned potential, and not DFT (37 atoms): 11 s on one shared H100.", "relaxations with the learned potential PET-MAD, and not DFT (37 atoms): 133 s on 16 vCPUs (AMD EPYC)."]}